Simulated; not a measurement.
{"reaction": "Ru(PhEt) + HBr → RuH(PhEt)Br", "what": "Oxidative addition in the gas: the metal inserts into the Br–H bond of HBr.", "abbreviations": {"PhEt": "ethylbenzene, C8H10"}, "about": "One reaction of two uncharged molecules in the gas. The first is a precursor for atomic layer or chemical vapour deposition, a fragment of one or the product of its earlier exchanges, and the other a co-reactant, etchant, by-product or radical that it may meet. Such reactions run where doses overlap, and are only analogues of those on a surface. The reaction was listed by rule, so the same pair may react faster in another way, and its molecules may never have been made. Each is taken as a monomer, though some, such as BH3 and many of Al's, dimerise. Formulas show which atoms are joined, and no multiple bonds.", "method": {"program": "PySCF 2.15.1, in Gaussian basis sets with density fitting. Elements beyond Kr have scalar-relativistic core potentials, and lighter ones no relativity.", "search": "The learned potential OrbMol-v2 searched each molecule's shapes, conformers and spins. It sought the path from random guesses with the bonds half made, and by drawing the free molecules together, and followed each saddle down on both sides. Isomers of one complex are taken to interconvert freely.", "structures": "The lowest few forms of each molecule and the lowest path's saddles were relaxed in ωB97X-D3(BJ), in def2-TZVP with def2-SVP on C and H. So were that path's intermediates, and the reactants' complex and the deepest one where the potential binds them by over 34 kJ/mol, in one whole spin. That functional also gave the harmonic vibrations (by finite differences), the dipoles, the Mayer bond orders and the Hirshfeld charges, whose free atoms are spherical, spin-restricted Hartree–Fock ones. A structure that is marked as repeated is ωB97X-V's instead, as are its vibrations.", "energies": "Single points on those structures in def2-TZVPD, with no counterpoise correction. ωB97M-V is the main method, and each molecule has the spin that is lowest in it. Open shells are unrestricted, and so is a singlet saddle, pair's complex or molecule with a partly filled d shell, where ωB97X-D3(BJ) finds that lower. Those states were tested for stability only in that functional, from which the others start. The d⁰ molecules of Cr, Ru and Os were tested too, unless a doubt says otherwise, but are taken as open shells only where all four functionals prefer that by 8 kJ/mol or more, since exact exchange favours it. Other singlet molecules are restricted and untested. r²SCAN has no exact exchange, and usually puts barriers too low. Spin–orbit coupling is left out, but for the levels of free O, OH and halogen atoms, which are from separate first-order PBE0 runs in our DFT code.", "thermal_terms": "Ideal gases at 1 bar, of rigid rotors with unscaled harmonic vibrations, each in one conformer. The entropy of modes under about 100 cm⁻¹ is damped by Grimme's formula. All the methods share these terms.", "rates": "Transition-state theory from the free reactants over each saddle, with Eckart's tunnelling. That is in series with their meeting, as hard spheres 5 Å across, and with the products' parting, by detailed balance with such a meeting (or for a single product, with its falling apart at kT/h). They're forward rates, in the limit of high pressure, with any complex in a steady state. An error of 10 kJ/mol changes one eightfold at 300 °C. The shared entropies' error can be tenfold too, and isn't in the spread."}, "known_errors": ["Against measurements on small molecules, ωB97M-V missed three of our five marks. Its reaction enthalpies are off by 7 kJ/mol on average (8%) in 27 cases with no transition metal, which passed, and by 20 (24%) in 14 with one, which missed. Its 16 rates of abstraction are off threefold on average, which passed. Its 12 other rates are off twentyfold, and their changes between like cases by 106%, which missed. The worst are its only two of transition metals: Ti(NMe2)4 with NH3 is ten million times too slow, for no known reason, and Fe(CO)4 with H2, which changes spin, 20,000 times too fast. Its 20 activation energies are off by 7 kJ/mol (42%), which missed. In that order CCSD(T), which lacks that Ti case, is off by 6%, 16%, elevenfold, eightfold and 21%. Four more cases have no calculated rate. Nearly all the rates are of silanes and germanes, and none is of Mo, W, Ru, Rh or Ir, nor of an exchange between centres, a silylation, an addition to an oxo or a transfer of O.", "In 47 random cases with a rate, most of them small, a separate search from other random starts gave one over ten times higher in 1 (2%), by 300,000 times, and over ten times lower in 2.", "DFT refines only the potential's lowest saddle for a stage, unless that fails. "], "molecules": {"Ru(PhEt)": {"repeated": "So it was repeated in ωB97X-V, which gave any structure and vibrations here. ", "spin": "triplet", "other_spins_over_it_kJ_mol": {"singlet, as one determinant that mixes spins (⟨S²⟩ is 1.01 in ωB97M-V), so the pure spin's gap can be twice this": {"ωB97M-V": 33.5, "PW6B95-D3(BJ)": 30.1, "PBE0-D3(BJ)": 32.8, "r²SCAN-D4": 36.8}}, "charges_e": ["Ru +0.20"], "dipole_D": 0.59, "symmetry_number": 1}, "HBr": {"spin": "singlet", "reacting_bonds": ["Br–H 1.42 Å, order 0.99"], "charges_e": ["Br -0.10"], "dipole_D": 0.95, "symmetry_number": 1}, "RuH(PhEt)Br": {"spin": "singlet", "reacting_bonds": ["Ru–Br 2.41 Å, order 0.89", "Ru–H 1.60 Å, order 0.92"], "charges_e": ["Ru +0.30"], "dipole_D": 6.29, "symmetry_number": 1}}, "the_parted_bond_in_the_product": "Br–H 2.82 Å, order 0.02", "reaction_enthalpy_at_298_K_kJ_mol": {"ωB97M-V": -249.7, "PW6B95-D3(BJ)": -253.3, "PBE0-D3(BJ)": -254.6, "r²SCAN-D4": -280.6, "range": "30.9 kJ/mol, 12% of their mean size", "signs": "agree"}, "of_which_zero_point_kJ_mol": 14.1, "reaction_entropy_at_298_K_J_mol_K": -159.3, "ωB97M-V_reaction_free_energy_at_1_bar_kJ_mol": {"100 °C": -189.8, "200 °C": -173.1, "300 °C": -156.3, "400 °C": -139.5}, "paths": [{"whole_spin": "singlet", "tries": 88, "path": "The lowest found. A lower one may exist.", "stages": [{"no_barrier": "On the potential the free reactants can fall together into the product with no barrier. ωB97X-D3(BJ) single points at 26 places on that approach, from +44 to -273 kJ/mol over those molecules in their lowest spins, show none over 4 kJ/mol, though one between two of them wouldn't show, and that functional and basis tend to bind more than ωB97M-V does."}]}, {"whole_spin": "triplet", "tries": 88, "path": "The lowest found. A lower one may exist.", "stages": [{"no_barrier": "On the potential the free reactants can fall together into the product with no barrier. ωB97X-D3(BJ) single points at 22 places on that approach, from -3 to -206 kJ/mol over those molecules in their lowest spins, show none over 4 kJ/mol, though one between two of them wouldn't show, and that functional and basis tend to bind more than ωB97M-V does."}], "lowest_complexes_found": [{"what": "the reactants' complex", "enthalpy_over_the_free_reactants_at_298_K_kJ_mol": {"ωB97M-V": -53.6, "PW6B95-D3(BJ)": -54.4, "PBE0-D3(BJ)": -59.5, "r²SCAN-D4": -68.6, "range": "15.0 kJ/mol, 25% of their mean size", "signs": "agree"}, "entropy_at_298_K_J_mol_K": -123.3, "parting": ["Br–H 1.43 Å, order 0.94"], "forming": ["Ru–Br 2.54 Å, order 0.44", "Ru–H 3.30 Å, order 0.00"], "charge_on_the_first_reactants_atoms_e": -0.14, "spin_on_them": 1.91}]}], "rates": {"whole_spin": "singlet", "no_saddle": "The methods enter only by the reaction's free energy, so their agreement says nothing of the rate's error.", "°C": [100, 200, 300, 400], "log10_rate_constant_cm3_per_molecule_and_s": {"hard spheres": [-9.5, -9.5, -9.4, -9.4]}, "ωB97M-V_log10_chance_per_collision": [0.0, 0.0, 0.0, 0.0], "ωB97M-V_limited_at_300_°C_by": "the reactants' meeting, so this is only a ceiling, and the need to line up can make the real rate far lower"}, "doubts": ["A single product has to lose its energy in collisions, so at a reactor's low pressure the rate can be far lower, or the product may fall apart in another way.", "Some of these results are doubtful; see the notes after them."], "notes_on_the_results": {"doubts": ["The rate is the singlet path's, which the reactants in their lowest spins can reach only by a change of spin. That crossing wasn't calculated, and can make it far slower."]}, "run_times": ["search over shapes, conformers and spins, with the learned potential OrbMol-v2, 3 runs (2 to 21 atoms): 14 to 181 s each on 4 vCPUs (AMD EPYC).", "ωB97X-D3(BJ) relaxations and vibrations, and single points in four functionals, in PySCF, 2 runs (19 to 21 atoms): 2,473 to 3,535 s each on 16 vCPUs (AMD EPYC, Intel Xeon).", "ωB97X-D3(BJ) relaxations and vibrations, and single points in four functionals, in PySCF (2 atoms): 10 s on 4 vCPUs (AMD EPYC).", "search for a reaction's path, with the learned potential OrbMol-v2, 2 runs (21 atoms): 528 to 681 s each on 16 vCPUs (AMD EPYC).", "ωB97X-D3(BJ) single points along a path, in PySCF, 2 runs (21 atoms): 1,818 to 2,295 s each on 8 vCPUs (AMD EPYC, Intel Xeon).", "ωB97X-D3(BJ) relaxation of a complex, its vibrations, and single points in four functionals, in PySCF (21 atoms): 3,116 s on 8 vCPUs (AMD EPYC).", "ωB97X-V relaxations and vibrations, and single points in four functionals, in PySCF (19 atoms): 1,352 s on 32 vCPUs (AMD EPYC)."]}